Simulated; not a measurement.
{"material": "R-3m KErS₂(10-14) on F-43m AlP(110)", "family": "junctions of semiconductors and insulators", "design": {"substrate": "AlP", "film": "KErS2", "fit": 1}, "method": "One abrupt interface between two stoichiometric slabs in vacuum, at 0 K, with the film strained to the substrate. Indices are on the axes of each space group's standard setting. Each crystal was relaxed beforehand in r²SCAN+rVV10 in VASP. The learned potential PET-MAD ranked its faces and endings, and with D3 chose the arrangement, and but for magnetic metals and some other magnets set the film's thinning and inner displacements and each slab's far face, which DFT holds as they are. r²SCAN+rVV10 in our DFT code (PAW, 480 eV, dipole correction) relaxed up to 6 Å on each side of the interface, and the same atoms of each slab alone, for up to three pairs of endings. The values are those of the pair with the highest work of separation less the cost of its two cuts, which is the potential's less what the bare slabs gain in DFT. Band edges are those of the unstrained bulk crystals in HSE06, plus any spin–orbit shift from r²SCAN in VASP, lined up by the atoms' potentials in each slab's middle, and followed to the interface along any field there.", "check_against_measurements": {"summary": "The valence offsets were compared with published measurements on 103 pairs, whatever face was measured, and the conduction offsets on 40, many of them derived from measured gaps. They were 0.91 and 0.93 eV off (root mean square). Half of the valence offsets were within 0.38 eV, but 19 missed by over 1 eV, and the worst by 3.9 eV. Sorted afterwards, those with a face that is said to be made neutral by a partly filled plane, or with a warning of a field, did no better than predicting no change, and those with a gap of over 6 eV were about 1.2 eV off. The work and the dipole are unchecked. About a fifth of the library was added after this comparison: most of its magnets, ordered alloys and semimetals, every crystal of over 24 atoms, and those with Pr, Nd or a noble gas.", "properties": {"valence offset": {"bar": "missed, with a mean error in a change of 0.92 eV, against a bar of 0.35 and 1.76 for predicting no change", "least_change_taken_as_resolved": "0.95 eV"}, "conduction offset": {"bar": "missed, with a mean error in a change of 0.70 eV, against a bar of 0.35 and 1.42 for predicting no change", "least_change_taken_as_resolved": "0.95 eV"}}}, "known_limit": "Where our DFT code holds a lanthanide's 4f shell in the core, it uses pslibrary's PAW files with an added f projector. That projector was set by agreement with VASP, so a repeat in VASP isn't wholly independent. Our DFT code often warns that a k-mesh, which is shifted off Γ, lacks the crystal's symmetry. For 107 bulk crystals with that warning, the HSE06 gaps were within 0.1 eV of VASP's. Its effect on the slabs is untested.", "warnings": ["The 4f electrons of Er are held in the core, as for a trivalent atom, by pslibrary's PAW files with an added f projector that was set by agreement with VASP.", "Nothing tests how far the two crystals would react in time, or whether this interface could be grown. Other faces, endings or oxygen contents can give very different values."], "substrate": {"formula": "AlP", "space_group": "F-43m", "lattice_lengths_A": [5.464, 5.464, 5.464], "face": "(110)", "cells_in_the_ending": 1, "outer_planes_before_relaxing": "AlP, AlP at 1.9 Å", "on_the_relaxed_bare_face": "each element's outermost atom lies at a depth of 0.0 Å for P and 0.6 Å for Al", "hse06_gap_eV": 2.27, "r2scan_rvv10_gap_without_spin_orbit_coupling_eV": 1.86, "spin_orbit_coupling_included": false, "bare_ionisation_energy_eV": 6.29, "bare_electron_affinity_eV": 4.02}, "film": {"formula": "KErS2", "space_group": "R-3m", "lattice_lengths_A": [3.98, 3.98, 21.797], "face": "(10-14)", "cells_in_the_ending": 1, "outer_planes_before_relaxing": "KErS, S at 0.4 Å, KErS at 3.0 Å", "on_the_relaxed_bare_face": "each element's outermost atom lies at a depth of 0.0 Å for K, 0.1 Å for S and 0.6 Å for Er", "note": "The lattice lengths are the unstrained crystal's, and the bare levels the strained film's.", "hse06_gap_eV": 3.2, "r2scan_rvv10_gap_without_spin_orbit_coupling_eV": 2.67, "spin_orbit_coupling_included": true, "bare_ionisation_energy_eV": 5.06, "bare_electron_affinity_eV": 1.86}, "fit": "2 cells of KErS₂(10-14) on 3 of AlP(110), with [1-210] along [1-10], in 63.3 Å² and 116 atoms; the film is strained by −2.9% and −4.7% in the plane and +1.8% along its normal", "values": {"valence_offset_eV": -0.4, "conduction_offset_eV": 0.53, "work_of_separation_J_per_m2": 0.83, "shortest_distance_across_A": 2.34, "interface_dipole_eV": -1.63, "alignment": "straddling (type I), with the lower conduction edge in AlP and the higher valence edge in AlP"}, "standard_errors": {}, "definitions": {"valence_offset_eV": "The film's valence edge less the substrate's.", "conduction_offset_eV": "The film's conduction edge less the substrate's.", "work_of_separation_J_per_m2": "The energy to part the interface into two relaxed slabs, with the film still strained.", "shortest_distance_across_A": "The shortest distance between an atom of the substrate and one of the film.", "interface_dipole_eV": "How far joining raises the film's levels against the substrate's, from where a common vacuum level puts them."}, "search": ["the learned potential PET-MAD, with D3's dispersion, relaxed 32 placings, and has a work of separation of 0.81 J/m² for this one", "AlP ends, before relaxing and in one cell of its face, in AlP, AlP at 1.9 Å", "KErS₂ ends, before relaxing and in one cell of its face, in KErS, S at 0.4 Å, KErS at 3.0 Å", "the potential has no spin, and was given Y in place of Er"], "other_endings": [], "bonding": "shortest distance across 2.34 Å (S–Al, the film's atom first); contacts within 1.17 times their covalent radii and 0.7 Å of both atoms' shortest: S–Al 3.2 per nm² at 2.34–2.39 Å, Er–P 3.2 per nm² at 2.84–2.87 Å, K–P 3.2 per nm² at 3.00–3.15 Å, K–Al 1.6 per nm² at 3.75 Å", "structure": {"cell_A": [[3.863, 0.0, 0.0], [0.0, 16.391, 0.0], [0.0, 0.0, 51.84]], "symbols": "Al P Al P Al P Al P Al P Al P Al P Al P Al P Al P Al P Al P Al P Al P Al P Al P Al P Al P Al P Al P Al P Al P Al P Al P Al P Al P Al P Al P Al P Al P S K Er S S K Er S S K Er S S K Er S S K Er S S K Er S S K Er S S K Er S S K Er S S K Er S S K Er S S K Er S S K Er S S K Er S", "substrate_atoms": 60, "positions_from_the_learned_potential_A": [[1.93, 2.33, 7.15], [3.86, 1.22, 6.54], [3.86, 0.0, 8.57], [1.93, 4.1, 8.66], [1.93, 2.72, 10.6], [0.0, 1.34, 10.56], [0.0, 0.0, 12.51], [1.93, 4.1, 12.51], [1.93, 2.73, 14.44], [0.0, 1.37, 14.44], [0.0, 0.0, 16.37], [1.93, 4.1, 16.37], [1.93, 2.73, 18.3], [0.0, 1.37, 18.3], [3.86, 0.09, 20.33], [1.93, 4.02, 20.31], [1.93, 2.75, 22.38], [0.0, 1.3, 22.49], [3.86, 15.81, 24.16], [1.93, 4.32, 24.17], [1.93, 7.79, 7.15], [3.86, 6.69, 6.54], [3.86, 5.47, 8.57], [1.93, 9.56, 8.66], [1.93, 8.18, 10.6], [0.0, 6.81, 10.56], [0.0, 5.46, 12.51], [1.93, 9.56, 12.51], [1.93, 8.2, 14.44], [0.0, 6.83, 14.44], [0.0, 5.46, 16.37], [1.93, 9.56, 16.37], [1.93, 8.2, 18.3], [0.0, 6.83, 18.3], [0.0, 5.43, 20.24], [1.93, 9.55, 20.18], [1.93, 8.25, 22.14], [3.86, 6.92, 22.09], [3.86, 5.67, 24.05], [1.93, 9.57, 24.1], [1.93, 13.25, 7.15], [3.86, 12.15, 6.54], [3.86, 10.93, 8.57], [1.93, 15.03, 8.66], [1.93, 13.64, 10.6], [0.0, 12.27, 10.56], [0.0, 10.93, 12.51], [1.93, 15.02, 12.51], [1.93, 13.66, 14.44], [0.0, 12.29, 14.44], [0.0, 10.93, 16.37], [1.93, 15.02, 16.37], [1.93, 13.66, 18.3], [0.0, 12.29, 18.3], [3.86, 10.85, 20.1], [1.93, 15.1, 20.2], [1.93, 13.59, 21.97], [3.86, 12.29, 21.93], [3.86, 10.65, 23.51], [1.93, 14.54, 24.04], [3.86, 1.68, 45.21], [1.93, 15.76, 45.3], [1.93, 11.59, 44.73], [3.86, 13.49, 44.74], [1.93, 11.64, 42.08], [3.86, 1.17, 42.01], [3.86, 13.53, 41.96], [1.93, 15.35, 41.73], [3.86, 13.4, 39.2], [1.93, 11.18, 38.95], [1.93, 15.28, 38.96], [3.86, 0.76, 38.72], [1.93, 15.16, 36.23], [3.86, 12.94, 35.99], [3.86, 0.64, 35.99], [1.93, 10.71, 35.75], [3.86, 0.53, 33.27], [1.93, 14.69, 33.03], [1.93, 10.6, 33.03], [3.86, 12.47, 32.79], [1.93, 10.44, 30.24], [3.86, 0.13, 29.66], [3.86, 12.32, 29.95], [1.93, 14.17, 29.61], [3.86, 12.07, 27.15], [1.93, 9.5, 27.11], [1.93, 13.93, 26.85], [3.86, 15.91, 26.55], [3.86, 9.87, 45.21], [1.93, 7.56, 45.3], [1.93, 3.4, 44.73], [3.86, 5.3, 44.74], [1.93, 3.44, 42.08], [3.86, 9.37, 42.01], [3.86, 5.33, 41.96], [1.93, 7.15, 41.73], [3.86, 5.21, 39.2], [1.93, 2.99, 38.95], [1.93, 7.08, 38.96], [3.86, 8.96, 38.72], [1.93, 6.97, 36.23], [3.86, 4.74, 35.99], [3.86, 8.84, 35.99], [1.93, 2.52, 35.75], [3.86, 8.72, 33.27], [1.93, 6.5, 33.03], [1.93, 2.4, 33.03], [3.86, 4.27, 32.79], [1.93, 2.27, 30.37], [3.86, 8.14, 30.2], [3.86, 4.07, 30.05], [1.93, 5.96, 29.55], [3.86, 3.51, 27.45], [1.93, 1.74, 25.96], [1.93, 5.27, 26.88], [3.86, 6.97, 25.99]], "relaxed_positions_A": [[1.93, 2.33, 7.15], [3.86, 1.22, 6.54], [3.86, 0.0, 8.57], [1.93, 4.1, 8.66], [1.93, 2.72, 10.6], [0.0, 1.34, 10.56], [0.0, 0.0, 12.51], [1.93, 4.1, 12.51], [1.93, 2.73, 14.44], [0.0, 1.37, 14.44], [0.0, 0.0, 16.37], [1.93, 4.1, 16.37], [1.93, 2.73, 18.3], [0.0, 1.37, 18.3], [3.86, 0.09, 20.35], [1.93, 4.02, 20.32], [1.93, 2.76, 22.4], [-0.0, 1.29, 22.52], [3.86, 15.8, 24.19], [1.93, 4.31, 24.2], [1.93, 7.79, 7.15], [3.86, 6.69, 6.54], [3.86, 5.47, 8.57], [1.93, 9.56, 8.66], [1.93, 8.18, 10.6], [0.0, 6.81, 10.56], [0.0, 5.46, 12.51], [1.93, 9.56, 12.51], [1.93, 8.2, 14.44], [0.0, 6.83, 14.44], [0.0, 5.46, 16.37], [1.93, 9.56, 16.37], [1.93, 8.2, 18.3], [0.0, 6.83, 18.3], [-0.0, 5.44, 20.26], [1.93, 9.54, 20.19], [1.93, 8.26, 22.17], [3.86, 6.93, 22.12], [3.86, 5.67, 24.09], [1.93, 9.6, 24.11], [1.93, 13.25, 7.15], [3.86, 12.15, 6.54], [3.86, 10.93, 8.57], [1.93, 15.03, 8.66], [1.93, 13.64, 10.6], [0.0, 12.27, 10.56], [0.0, 10.93, 12.51], [1.93, 15.02, 12.51], [1.93, 13.66, 14.44], [0.0, 12.29, 14.44], [0.0, 10.93, 16.37], [1.93, 15.02, 16.37], [1.93, 13.66, 18.3], [0.0, 12.29, 18.3], [3.86, 10.86, 20.12], [1.93, 15.11, 20.2], [1.93, 13.6, 21.97], [3.86, 12.3, 21.95], [3.86, 10.73, 23.61], [1.93, 14.53, 24.06], [3.86, 1.68, 45.11], [1.93, 15.76, 45.2], [1.93, 11.6, 44.64], [3.86, 13.5, 44.64], [1.93, 11.64, 41.98], [3.86, 1.18, 41.91], [3.86, 13.54, 41.86], [1.93, 15.36, 41.63], [3.86, 13.41, 39.1], [1.93, 11.19, 38.86], [1.93, 15.29, 38.86], [3.86, 0.77, 38.62], [1.93, 15.17, 36.13], [3.86, 12.95, 35.89], [3.86, 0.65, 35.89], [1.93, 10.72, 35.66], [3.86, 0.53, 33.17], [1.93, 14.7, 32.93], [1.93, 10.6, 32.93], [3.86, 12.48, 32.69], [1.93, 10.46, 30.18], [3.86, 0.12, 29.66], [3.86, 12.31, 29.9], [1.93, 14.13, 29.57], [3.86, 12.08, 27.11], [1.93, 9.48, 27.11], [1.93, 13.92, 26.84], [3.86, 15.87, 26.58], [3.86, 9.88, 45.11], [1.93, 7.57, 45.2], [1.93, 3.4, 44.64], [3.86, 5.3, 44.64], [1.93, 3.45, 41.98], [3.86, 9.37, 41.91], [3.86, 5.34, 41.86], [1.93, 7.16, 41.63], [3.86, 5.22, 39.1], [1.93, 2.99, 38.86], [1.93, 7.09, 38.86], [3.86, 8.96, 38.62], [1.93, 6.97, 36.13], [3.86, 4.75, 35.89], [3.86, 8.85, 35.89], [1.93, 2.53, 35.66], [3.86, 8.73, 33.17], [1.93, 6.51, 32.93], [1.93, 2.41, 32.93], [3.86, 4.28, 32.69], [1.93, 2.28, 30.3], [3.86, 8.14, 30.12], [3.86, 4.06, 30.0], [1.93, 5.93, 29.54], [3.86, 3.54, 27.43], [1.93, 1.73, 26.0], [1.93, 5.28, 26.9], [3.86, 6.96, 26.03]], "largest_force_eV_per_A": 0.027}, "notes_on_the_results": {"warnings": ["In the slab of KErS₂, the elements' potentials have shifted from the bulk's by amounts that differ by 0.40 eV, and their mean places its edges."]}, "run_times": ["structure search with the learned potential PET-MAD and D3 (116 atoms): 237 s on 16 vCPUs (AMD EPYC).", "r²SCAN+rVV10 potentials and edges of a bulk crystal in our DFT code, 2 runs (2 to 4 atoms): 4 to 12 s each on 16 vCPUs (AMD EPYC).", "HSE06 band edges of a bulk crystal in our DFT code (2 atoms): 4 s on 16 vCPUs (AMD EPYC).", "HSE06 band edges of a bulk crystal in our DFT code (4 atoms): 20 s on 16 vCPUs (AMD EPYC).", "r²SCAN+rVV10 relaxation of a slab in our DFT code, 3 runs (56 to 116 atoms): 38 to 206 s each on 16 vCPUs (AMD EPYC, Intel Xeon).", "r²SCAN+rVV10 single point of a slab in our DFT code, 3 runs (56 to 116 atoms): 28 to 95 s each on 16 vCPUs (AMD EPYC, Intel Xeon)."]}